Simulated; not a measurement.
{"formula": "Fr3BiF8", "space_group": "P6_3mc", "property": "orbital make-up of the electronic states", "method": {"name": "r²SCAN, with Löwdin's projections of the states", "program": "our DFT code", "known_error": "In our tests on 61 crystals, our DFT code and VASP agreed within 0.05 eV on a centre and 1 point on a share nine times in ten, but another choice of orbitals often changes a share by 10 to 60% of itself, and typically moves a centre by 0.1 eV, or by 0.3 for an early metal's d and 0.7 for a metal's p."}, "notes": ["Our DFT code projects the states on free atoms' orbitals, made orthogonal by Löwdin's method, and our own script averages over energy, so counts and shares are approximate.", "A shell's centre is the mean energy of the middle 80% of its filled states, over all its element's atoms, and its marks are the means around their 10% and 90% points. Its count includes its share of the bonds, so a formally empty shell has one too.", "What a shell has below the lowest energy that is counted, as in the 2s bands of N, O and F, is left out, so its count can be short.", "Energies are from the valence-band top, and states are counted down to −12 eV, or −17 for Bi 6s. A shell may have gaps between its marks, so its centre is a mean and needn't be a level. Weight in a distant band can pull a mark far out, and the centre too.", "The shares of the highest filled and the lowest empty state are means over any states that are degenerate with them. Those within 0.3 eV can differ, since a flatter band nearby can outweigh that state.", "The rest of the states lies in shells that aren't named, such as most elements' outer s, or in no orbital, as between the atoms. Most metals' empty p shells aren't projected on, so their neighbours' counts and shares take in part of that weight.", "These states are calculated without spin–orbit coupling, which would split Bi 6p.", "The remaining notes are on the crystal's structure and ground state.", "Nearly all the compounds of Fr from which the hull is built are copies of like elements' compounds, so a missing competing phase is likelier than usual.", "The gap of a halide in r²SCAN is typically 25 to 35% too narrow, by our tests."], "structure": {"cell": {"a": 9.224, "c": 7.184}, "sites": [["Fr", "6c", 0.1582, 0.8418, 0], ["Bi", "2b", "1/3", "2/3", 0.4965], ["F", "2a", 0, 0, 0.2538], ["F", "2b", "1/3", "2/3", 0.7856], ["F", "6c", 0.2091, 0.7909, 0.574], ["F", "6c", 0.4326, 0.5674, 0.3134]], "relaxed_in": "r²SCAN", "starting_structure": "a guess, made by putting other elements into another crystal's structure, with its cell estimated from like compounds, by learned potentials and a fit to DFT's volumes"}, "values": {"filled_shells": {"Bi 6s": {"electrons_per_atom": 1.0, "centre_eV": -9.66, "lower_mark_eV": -9.7, "upper_mark_eV": -9.6}, "Bi 6p": {"electrons_per_atom": 0.8, "centre_eV": -5.11, "lower_mark_eV": -5.5, "upper_mark_eV": -4.4}, "F 2p": {"electrons_per_atom": 5.6, "centre_eV": -2.85, "lower_mark_eV": -5.1, "upper_mark_eV": -0.7}}, "shares_within_0.3_eV_of_the_valence_band_top_percent": {"F 2p": 93, "the rest": 7}, "shares_within_0.3_eV_of_the_conduction_band_bottom_percent": {"F 2p": 55, "Bi 6s": 38, "the rest": 7}, "shares_of_the_highest_filled_state_percent": {"F 2p": 97, "the rest": 3}, "shares_of_the_lowest_empty_state_percent": {"F 2p": 51, "Bi 6s": 33, "the rest": 16}}, "ground_state": {"method": "r²SCAN", "program": "our DFT code", "energy_above_hull_meV_per_atom": 0, "magnetic_order": "none"}, "run_times": {"this_property": ["Our DFT code, r²SCAN single point with density of states (24 atoms, 4×4×4 k-mesh, 392-point k-mesh for the density of states): 1.8 min on 16 vCPUs (Intel Xeon)."]}}